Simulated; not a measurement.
{"series": "Adsorption of the compounds SiX4 on hydroxylated bixbyite Y₂O₃(111), with 3.1 bridging OH per nm²", "what_changes": "the ligands", "about": "These values are gathered from the members' own records, and the series may have further members that aren't given here. A pair of members is compared in the methods that have both. The methods disagree on it if two put it in opposite orders, each by more than any stated margin, and it's otherwise too close to tell if one is within that margin. Signs are counted likewise. A percentage is null where the mean size is within the margin. Agreement between methods doesn't show that they're right.", "quantities": [{"quantity": "adsorption energy, in eV", "methods_and_checks": ["Plane-wave PAW DFT, with one adsorbate in a periodic slab's cell. A learned potential proposed the poses, r²SCAN+rVV10 relaxed the best, and the other functionals took its lowest structure, which they relaxed again on metals and left as it was elsewhere, so another form may be lower in them. Each value is for the lowest structure found in which the adsorbate stays whole, counted from the clean slab and the free adsorbate, and is negative for binding. A member that reacted in every start, or in effect in its lowest structure, is missing. Reactions weren't searched for and no barrier was calculated, so a member with no remark on a lower product may be only metastable too. Members can also differ in their cell, as each one's coverage shows, and unlike surfaces in their slab's thickness and in how fully they're ended."], "members": [{"member": "SiH4", "note": "0.5 per nm²; Si bonded to the surface's O at 1.78 Å; its class is unchecked against measurements", "r²SCAN+rVV10": -0.89, "rev-vdW-DF2": -0.64, "RPBE-D3": -0.49, "HSE06-D3": -1.04, "ωB97M-V": -0.88}, {"member": "SiF4", "note": "0.5 per nm²; Si bonded to the surface's O at 1.64 Å; its class is unchecked against measurements", "r²SCAN+rVV10": -2.59, "rev-vdW-DF2": -2.17, "RPBE-D3": -1.78, "HSE06-D3": -2.57, "ωB97M-V": -2.59}, {"member": "SiCl4", "note": "0.5 per nm²; Si bonded to the surface's O at 1.63 Å, hydrogen-bonded; the search also met a lower product of a reaction, at -4.20 eV in r²SCAN+rVV10; its class is unchecked against measurements", "r²SCAN+rVV10": -2.07, "rev-vdW-DF2": -1.8, "RPBE-D3": -1.63, "HSE06-D3": -2.38, "ωB97M-V": -2.11}, {"member": "SiMe4", "note": "0.5 per nm²; H partly bonded to the surface's Y at 2.67 Å; its class is unchecked against measurements", "r²SCAN+rVV10": -0.58, "rev-vdW-DF2": -0.47, "RPBE-D3": -0.63, "HSE06-D3": -0.75, "ωB97M-V": -0.61}, {"member": "Si(OEt)4", "note": "0.5 per nm²; O bonded to the surface's Y at 2.38 Å; its class is unchecked against measurements", "r²SCAN+rVV10": -2.62, "rev-vdW-DF2": -2.22, "RPBE-D3": -1.95, "HSE06-D3": -2.82, "ωB97M-V": -2.72}], "agreement": {"margin": 0.05, "all methods": {"on_each_member's_sign": {"agree": 5, "disagree": 0}, "on_each_pair's_order": {"agree": 8, "disagree": 1, "too_close_to_tell": 1}}, "rev-vdW-DF2 against r²SCAN+rVV10": {"on_each_member's_sign": {"agree": 5, "disagree": 0}, "on_each_pair's_order": {"agree": 9, "disagree": 0, "too_close_to_tell": 1}, "mean_difference": 0.29, "mean_absolute_difference_as_percent_of_the_mean_size": 16.6, "mean_absolute_difference_in_changes_between_members_as_percent_of_their_mean_size": 13.3}, "RPBE-D3 against r²SCAN+rVV10": {"on_each_member's_sign": {"agree": 5, "disagree": 0}, "on_each_pair's_order": {"agree": 8, "disagree": 1, "too_close_to_tell": 1}, "mean_difference": 0.454, "mean_absolute_difference_as_percent_of_the_mean_size": 27.1, "mean_absolute_difference_in_changes_between_members_as_percent_of_their_mean_size": 34.4}, "HSE06-D3 against r²SCAN+rVV10": {"on_each_member's_sign": {"agree": 5, "disagree": 0}, "on_each_pair's_order": {"agree": 9, "disagree": 0, "too_close_to_tell": 1}, "mean_difference": -0.162, "mean_absolute_difference_as_percent_of_the_mean_size": 9.7, "mean_absolute_difference_in_changes_between_members_as_percent_of_their_mean_size": 12.3}, "ωB97M-V against r²SCAN+rVV10": {"on_each_member's_sign": {"agree": 5, "disagree": 0}, "on_each_pair's_order": {"agree": 9, "disagree": 0, "too_close_to_tell": 1}, "mean_difference": -0.032, "mean_absolute_difference_as_percent_of_the_mean_size": 2.1, "mean_absolute_difference_in_changes_between_members_as_percent_of_their_mean_size": 4.5}}}]}